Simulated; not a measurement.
{"property": "wetting of a surface by a metal: the energies of its first pseudomorphic layers", "metal": "Pt", "substrate": "Au(110)", "series": ["Whole layers on Au(110), by the metal", "Whole layers of Pt, by the substrate"], "slab": "The slab was cut from the bulk crystal, and its lowest 3 atoms are held. Its cell has 11 atoms.", "method": "Plane-wave PAW DFT, with a dipole correction, a 17×12 k-mesh shifted off Γ and 0.15 eV of Gaussian smearing, from which the energies are extrapolated to none. r²SCAN+rVV10 (cutoff 570 eV) chose the structures. PBEsol (420 eV), rev-vdW-DF2 (420 eV) and RPBE (420 eV) relaxed those again wherever they give a value, with no wider search. Each of these has its own lattice constant. In the DFT code each final energy had a search for lower electronic states with collinear spins, which doesn't try every magnetic order. There is no spin–orbit, zero-point or thermal term, and no vibrations were calculated. The free atom is in each method's lowest state, which needn't be the real atom's.", "search": "Each layer has one atom in the face's smallest cell. It was relaxed from each deep hollow of the best stack so far. The stacks of two and three were also built whole on the clean slab, with each layer in either of its two deepest places, and relaxed. Each method then relaxed the best again from a shifted start with no symmetry, while the other places may be saddles. The buried layer began as the first, with its atom and the substrate's top one swapped. The face's smallest cell allows nothing with a longer period, such as a slightly denser or looser layer, a dislocation, a ripple, or an alloy or antiferromagnetic order within a layer, any of which could lie lower. The clean face is unreconstructed too, which favours wetting where the real one reconstructs.", "definitions": "A layer's energy is the best stack's with it less the best without it, for each atom, over the unstrained bulk metal. If the first is negative, a whole layer is lower than large islands on this bare surface, so the metal wets it in equilibrium. If it's positive, this pseudomorphic layer alone doesn't wet.", "known_errors": "This method missed our own mark against measurements. In r²SCAN+rVV10 the first layer's sign gave the observed growth in 29 of 35 pairs, and wrongly said 'wets' in 1 and 'does not wet' in 5, while guessing that metals alone are wetted gets 29. Most of the latter misses are cobalt's. Real growth needn't be in equilibrium, and no nitride or carbide was among those pairs. On twelve of their own faces, metals' layers, which should be zero, were within 0.04 eV of it (about 1% of their cohesive energies). The smallest cell can hold a layer that isn't stable. ", "doubts": ["Some of these results are doubtful; see the notes after them."], "layers'_energies_over_the_bulk_metal_eV": {"layer 1": {"r²SCAN+rVV10": 0.73, "PBEsol": 0.75, "rev-vdW-DF2": 0.72, "RPBE": 0.65}, "layer 2": {"r²SCAN+rVV10": -0.02, "PBEsol": 0.0, "rev-vdW-DF2": 0.0, "RPBE": -0.01}, "layer 3": {"r²SCAN+rVV10": 0.17, "PBEsol": 0.16, "rev-vdW-DF2": 0.16, "RPBE": 0.17}}, "agreement_on_the_sign": {"layer 1": "all 4 methods agree", "layer 2": "too close to tell, as a value is within 0.04 eV of zero", "layer 3": "all 4 methods agree"}, "first_layer's_change_of_the_surface_energy_J_per_m2": {"r²SCAN+rVV10": 0.98, "PBEsol": 1.03, "rev-vdW-DF2": 0.95, "RPBE": 0.84}, "first_layer's_binding_against_free_atoms_eV": {"r²SCAN+rVV10": 5.38, "PBEsol": 5.66, "rev-vdW-DF2": 5.19, "RPBE": 4.18}, "first_layer_buried_under_the_substrate's_top_layer_over_lying_on_it_eV": {"r²SCAN+rVV10": -0.41, "PBEsol": -0.43, "rev-vdW-DF2": -0.4, "RPBE": -0.33}, "free_atom's_unpaired_electrons": {"r²SCAN+rVV10": 2.0, "PBEsol": 2.0, "rev-vdW-DF2": 2.0, "RPBE": 2.0}, "bulk_metal_cohesive_energy_eV": {"r²SCAN+rVV10": 6.11, "PBEsol": 6.41, "rev-vdW-DF2": 5.9, "RPBE": 4.83}, "in_r²SCAN+rVV10": {"surface_cell_ang": [[2.9, 0.0], [0.0, 4.101]], "bulk_metal": "fcc, with a = 3.926 Å", "principal_strains_of_the_layers_percent": {"against its own fcc (110)": [4.5, 4.5]}, "clean_slab": {"work_function_eV": 4.99}, "with 1 layer": {"neighbours_beneath_from_the_first_layer_up": ["1 Au at 2.68 Å and 4 Au at 2.69 Å, and straight above Au at a depth of 2.68 Å"], "bader_charges_from_the_first_layer_up_e": [-0.08], "Hirshfeld_moments_from_the_first_layer_up_muB": [0.0], "top_layer's_d_band_centre_within_-10_to_8_eV_of_the_Fermi_level_eV": -1.88, "work_function_eV": 5.25, "atoms_ang": ["Au 0.000 0.000 2.000", "Au 1.450 2.050 3.450", "Au 0.000 0.000 4.900", "Au 1.450 2.050 6.352", "Au 0.000 0.000 7.795", "Au 1.450 2.050 9.253", "Au 0.000 0.000 10.692", "Au 1.450 2.050 12.144", "Au 0.000 0.000 13.607", "Au 1.450 2.050 14.970", "Au 0.000 0.000 16.694", "Pt 1.450 2.050 17.654"]}, "with 2 layers": {"neighbours_beneath_from_the_first_layer_up": ["2 Au at 2.81 Å", "4 Pt at 2.58 Å, 1 Au at 2.90 Å and 1 Au at 2.91 Å"], "top_layer's_other_places_over_this_one_eV": {"2 Pt at 2.53 Å": 0.68}, "bader_charges_from_the_first_layer_up_e": [-0.06, -0.03], "Hirshfeld_moments_from_the_first_layer_up_muB": [0.0, 0.0], "top_layer's_d_band_centre_within_-10_to_8_eV_of_the_Fermi_level_eV": -2.42, "work_function_eV": 5.83, "atoms_ang": ["Au 0.000 0.000 2.000", "Au 1.450 2.050 3.450", "Au 0.000 0.000 4.900", "Au 1.451 2.050 6.345", "Au 0.002 0.000 7.806", "Au 1.453 2.050 9.242", "Au 0.005 0.000 10.713", "Au 1.455 2.050 12.141", "Au 0.007 0.000 13.604", "Au 1.458 2.050 15.062", "Au 0.008 0.000 16.440", "Pt 2.901 2.050 18.358", "Pt 4.352 4.100 18.958"]}, "with 3 layers": {"neighbours_beneath_from_the_first_layer_up": ["1 Au at 2.77 Å, 2 Au at 2.80 Å and 2 Au at 2.81 Å, and straight above Au at a depth of 2.77 Å", "2 Pt at 2.71 Å", "2 Pt at 2.59 Å, 2 Pt at 2.61 Å, 1 Pt at 2.73 Å and 1 Pt at 2.94 Å"], "top_layer's_other_places_over_this_one_eV": {"2 Pt at 2.55 Å": 0.52}, "bader_charges_from_the_first_layer_up_e": [-0.04, -0.02, -0.02], "Hirshfeld_moments_from_the_first_layer_up_muB": [0.0, 0.0, 0.0], "top_layer's_d_band_centre_within_-10_to_8_eV_of_the_Fermi_level_eV": -2.41, "work_function_eV": 5.72, "atoms_ang": ["Au 0.000 0.000 2.000", "Au 1.450 2.050 3.450", "Au 0.000 0.000 4.900", "Au 1.455 2.051 6.350", "Au 0.011 0.001 7.801", "Au 1.466 2.052 9.251", "Au 0.021 0.001 10.699", "Au 1.475 2.052 12.151", "Au 0.030 0.002 13.600", "Au 1.475 2.053 15.020", "Au -0.006 0.002 16.534", "Pt 4.338 2.053 17.785", "Pt 4.568 4.103 19.536", "Pt 3.098 6.154 20.218"]}, "with the buried layer": {"top_atoms_ang": ["Au 0.000 0.000 13.607", "Au 1.450 2.050 15.008", "Pt 0.000 0.000 16.498", "Au 1.450 2.050 17.753"]}}, "notes_on_the_results": {"doubts": ["The program questioned the state or energy of the free atom in PBEsol (fractionally_occupied_shell) and the free atom in rev-vdW-DF2 (fractionally_occupied_shell).", "In r²SCAN+rVV10's stack of 2, the two layers differ in height by only 0.60 Å, and so are really one denser, buckled layer. The misfit strain of the open face doesn't describe it, and an energy that uses this stack includes that change of structure.", "In r²SCAN+rVV10's stack of 3, the upper two layers differ in height by only 0.68 Å, and so are really one denser, buckled layer. The misfit strain of the open face doesn't describe it, and an energy that uses this stack includes that change of structure.", "Under the stack of 1 an atom of the substrate moved by 0.5 Å in RPBE, so the energy there includes a change of the substrate itself."]}, "run_times": ["r²SCAN+rVV10 relaxation of a bulk metal in the DFT code, 2 runs (1 atoms): 8 to 10 s each on 8 vCPUs (AMD EPYC).", "r²SCAN+rVV10 relaxation of a clean slab (11 atoms): 105 s on 16 vCPUs (AMD EPYC).", "r²SCAN+rVV10 relaxation of whole layers, with the search for lower states, in the DFT code, 22 runs (12 to 14 atoms): 258 to 1,884 s each on 8 vCPUs (AMD EPYC, Intel Xeon).", "r²SCAN+rVV10 relaxation of whole layers from a shifted start, with no symmetry, in the DFT code, 5 runs (12 to 14 atoms): 144 to 1,012 s each on 8 vCPUs (AMD EPYC, Intel Xeon).", "PBEsol relaxation of a bulk metal in the DFT code, 2 runs (1 atoms): 7 s each on 8 vCPUs (AMD EPYC).", "PBEsol relaxation of a clean slab (11 atoms): 14 s on 16 vCPUs (AMD EPYC).", "PBEsol relaxation of whole layers, with the search for lower states, in the DFT code, 5 runs (12 to 14 atoms): 96 to 304 s each on 8 vCPUs (AMD EPYC).", "PBEsol relaxation of whole layers from a shifted start, with no symmetry, in the DFT code, 5 runs (12 to 14 atoms): 76 to 123 s each on 8 vCPUs (AMD EPYC).", "rev-vdW-DF2 relaxation of a bulk metal in the DFT code, 2 runs (1 atoms): 7 to 9 s each on 8 vCPUs (AMD EPYC).", "rev-vdW-DF2 relaxation of a clean slab (11 atoms): 14 s on 16 vCPUs (AMD EPYC).", "rev-vdW-DF2 relaxation of whole layers, with the search for lower states, in the DFT code, 6 runs (12 to 14 atoms): 94 to 256 s each on 8 vCPUs (AMD EPYC).", "rev-vdW-DF2 relaxation of whole layers from a shifted start, with no symmetry, in the DFT code, 5 runs (12 to 14 atoms): 67 to 195 s each on 8 vCPUs (AMD EPYC, Intel Xeon).", "RPBE relaxation of a bulk metal in the DFT code, 2 runs (1 atoms): 7 to 8 s each on 8 vCPUs (AMD EPYC).", "RPBE relaxation of a clean slab (11 atoms): 13 s on 16 vCPUs (AMD EPYC).", "RPBE relaxation of whole layers, with the search for lower states, in the DFT code, 6 runs (12 to 14 atoms): 97 to 275 s each on 8 vCPUs (AMD EPYC).", "RPBE relaxation of whole layers from a shifted start, with no symmetry, in the DFT code, 5 runs (12 to 14 atoms): 81 to 259 s each on 8 vCPUs (AMD EPYC, Intel Xeon).", "r²SCAN+rVV10 relaxation of whole layers, with the search for lower states, in the DFT code, 2 runs (13 atoms): 290 to 536 s each on 16 vCPUs (AMD EPYC, Intel Xeon).", "relaxation of a stack of layers in the DFT code, with no result as it ran out of memory: 361 s on 8 vCPUs (AMD EPYC).", "r²SCAN+rVV10 single point of a clean slab, with the search for lower states, in the DFT code (11 atoms): 126 s on 16 vCPUs (AMD EPYC).", "r²SCAN+rVV10 states of a free atom in the DFT code (1 atoms): 323 s on 8 vCPUs (AMD EPYC).", "PBEsol single point of a clean slab, with the search for lower states, in the DFT code (11 atoms): 58 s on 16 vCPUs (AMD EPYC).", "PBEsol states of a free atom in the DFT code (1 atoms): 16 s on 8 vCPUs (AMD EPYC).", "rev-vdW-DF2 single point of a clean slab, with the search for lower states, in the DFT code (11 atoms): 54 s on 16 vCPUs (AMD EPYC).", "rev-vdW-DF2 states of a free atom in the DFT code (1 atoms): 41 s on 8 vCPUs (AMD EPYC).", "RPBE single point of a clean slab, with the search for lower states, in the DFT code (11 atoms): 54 s on 16 vCPUs (AMD EPYC).", "RPBE states of a free atom in the DFT code (1 atoms): 24 s on 8 vCPUs (AMD EPYC)."]}